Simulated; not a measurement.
{"material": "Pm-3m PrMg(110) on Fm-3m CrN(100)", "family": "metals on semiconductors and insulators", "design": {"substrate": "CrN", "film": "PrMg", "fit": 1}, "method": "One abrupt interface between two stoichiometric slabs in vacuum, at 0 K, with the film strained to the substrate. Indices are on the axes of each space group's standard setting. Each crystal was relaxed beforehand in r²SCAN+rVV10 in VASP. The learned potential PET-MAD ranked its faces and endings, and with D3 chose the arrangement, and but for magnetic metals and some other magnets set the film's thinning and inner displacements and each slab's far face, which DFT holds as they are. r²SCAN+rVV10 in our DFT code (PAW, 480 eV, dipole correction) relaxed up to 6 Å on each side of the interface, and the same atoms of each slab alone, for up to three pairs of endings. The values are those of the pair with the highest work of separation less the cost of its two cuts, which is the potential's less what the bare slabs gain in DFT. Band edges are those of the unstrained bulk crystals in HSE06, plus any spin–orbit shift from r²SCAN in VASP, lined up by the atoms' potentials in each slab's middle, and followed to the interface along any field there.", "check_against_measurements": {"summary": "The barriers were compared with published measurements on 249 pairs, whatever face was measured and with a pair's two barriers related by its measured gap, and were 0.45 eV off for electrons and 0.53 for holes (root mean square), with the largest misses on wide gaps. Their differences between two substrates under one metal beat predicting none, though for electrons only narrowly without the gaps of over 5 eV, but those between two metals on one substrate didn't: they were 0.44 eV off against 0.38, though 70% of those measured at 0.2 eV or more had the right sign. The works were compared with those of 62 pairs, mostly from liquid drops on ceramics or glass and then raised by 28% (the median by which the solid metals' calculated surface energies exceed their liquids' measured surface tensions), and were 0.76 J/m² too high on average, most of all on nitrides, SiC and diamond, and their differences were worse than predicting none (1.04 against 0.54 J/m²). The dipole is unchecked. Where two metals' barriers were calculated to differ by 0.65 eV or more, the measured difference was typically a third of that, so a ranking of metals is the calculation's, and may not hold in real contacts. The 25 electron barriers that were calculated at 0.6 eV or less, with 1.5 eV or more for holes, were 0.5 eV too low on average. About a fifth of the library was added after this comparison: most of its magnets, ordered alloys and semimetals, every crystal of over 24 atoms, and those with Pr, Nd or a noble gas. Eleven electron barriers with those metals, seven of them Cr's, were then 0.77 eV off, or 0.43 without Cr on BN, which was 2.2 eV too low. Three more were stopped unfinished.", "properties": {"electron barrier": {"bar": "missed, with an error in a change of substrate of 0.63 eV, against a bar of 0.40 and 1.31 for predicting no change", "least_change_taken_as_resolved": "0.65 eV"}, "hole barrier": {"bar": "missed, with an error in a change of substrate of 0.80 eV, against a bar of 0.40 and 1.71 for predicting no change", "least_change_taken_as_resolved": "0.8 eV"}}, "failed": {"a barrier's change between two metals on one substrate": "an error of 0.44 eV, against a bar of 0.40 and 0.38 for predicting no change", "work of separation": "an error in a change of 1.04 J/m², against a bar of 0.45 and 0.54 for predicting no change"}}, "known_limit": "Against measurements of liquid metals on crystals with a gap, this method's works of separation did worse than predicting no change. They are those of ideal, clean faces, and can be many times the measured ones, above all on diamond, SiC and nitrides. Our DFT code often warns that a k-mesh, which is shifted off Γ, lacks the crystal's symmetry. For 107 bulk crystals with that warning, the HSE06 gaps were within 0.1 eV of VASP's. Its effect on the slabs is untested.", "warnings": ["Real CrN has another antiferromagnetic order than this one.", "HSE06 can miss a magnet's gap by over 1 eV. It makes those of iron(III)'s and chromium(III)'s oxides too wide, and those of manganese(II)'s compounds too narrow.", "The 4f electrons of Pr are held in the core, as for a trivalent atom, by pslibrary's PAW files with an added f projector that was set by agreement with VASP.", "Nothing tests how far the two crystals would react in time, or whether this interface could be grown. Other faces, endings or oxygen contents can give very different values."], "substrate": {"formula": "CrN", "space_group": "Fm-3m", "lattice_lengths_A": [4.15, 4.15, 4.15], "face": "(100)", "cells_in_the_ending": 1, "outer_planes_before_relaxing": "Cr₂N₂, Cr₂N₂ at 2.1 Å", "on_the_relaxed_bare_face": "each element's outermost atom lies at a depth of 0.0 Å for N and 0.1 Å for Cr", "space_group_note": "The group is that without the spins. The cell was relaxed in a magnetic order of lower symmetry.", "hse06_gap_eV": 1.62, "r2scan_rvv10_gap_without_spin_orbit_coupling_eV": 0.29, "spin_orbit_coupling_included": false, "bare_ionisation_energy_eV": 4.91, "bare_electron_affinity_eV": 3.29}, "film": {"formula": "PrMg", "space_group": "Pm-3m", "lattice_lengths_A": [3.909, 3.909, 3.909], "face": "(110)", "cells_in_the_ending": 1, "outer_planes_before_relaxing": "PrMg, PrMg at 2.8 Å", "on_the_relaxed_bare_face": "each element's outermost atom lies at a depth of 0.0 Å for Mg and 0.2 Å for Pr", "note": "The lattice lengths are the unstrained crystal's, and the bare levels the strained film's.", "bare_work_function_eV": 3.4}, "fit": "3 cells of PrMg(110) on 4 of CrN(100), with [1-10] along [01-1], in 68.8 Å² and 206 atoms; the film is strained by +4.3% and +1.8% in the plane and −1.4% along its normal", "values": {"electron_barrier_eV": 0.62, "hole_barrier_eV": 1.0, "work_of_separation_J_per_m2": 2.08, "shortest_distance_across_A": 2.18, "interface_dipole_eV": -0.51}, "standard_errors": {}, "definitions": {"electron_barrier_eV": "The substrate's conduction edge less the Fermi level.", "hole_barrier_eV": "The Fermi level less the substrate's valence edge.", "work_of_separation_J_per_m2": "The energy to part the interface into two relaxed slabs, with the film still strained.", "shortest_distance_across_A": "The shortest distance between an atom of the substrate and one of the film.", "interface_dipole_eV": "How far joining raises the film's levels against the substrate's, from where a common vacuum level puts them."}, "search": ["the learned potential PET-MAD, with D3's dispersion, relaxed 32 placings, and has a work of separation of 1.22 J/m² for this one", "CrN ends, before relaxing and in one cell of its face, in Cr₂N₂, Cr₂N₂ at 2.1 Å", "PrMg ends, before relaxing and in one cell of its face, in PrMg, PrMg at 2.8 Å", "the potential has no spin, and was given Al in place of Cr and La in place of Pr", "in the search, magnetic CrN kept its bulk's structure throughout"], "other_endings": [], "bonding": "shortest distance across 2.18 Å (Mg–N, the film's atom first); contacts within 1.17 times their covalent radii and 0.7 Å of both atoms' shortest: Mg–N 4.4 per nm² at 2.18–2.22 Å, Pr–N 7.3 per nm² at 2.42–3.07 Å, Mg–Cr 5.8 per nm² at 2.78–2.79 Å, Pr–Cr 5.8 per nm² at 2.94–2.97 Å", "magnetism": ["bulk CrN is antiferromagnetic, with 2.8 µB on Cr, which came lowest from 3 collinear starts in VASP's r²SCAN before it was relaxed, by 23 meV for each magnetic atom; longer and non-collinear orders weren't tried, and the real crystal's may differ", "in our DFT code's spheres, which differ from VASP's, its magnetic atoms nearest the interface have 2.4 to 2.5 µB on Cr, against 2.3 µB on Cr at the bare face; inside the slab they have 2.3 to 2.4 µB on Cr", "CrN's cells are counted as magnetic ones, and its slab's moments needn't cancel", "with spins started as in the bulk, the joined cell has −1.4 µB, and its parts 0.0"], "moments_of_the_structures_atoms_bohr_magnetons": [2.42, -0.0, -2.42, 0.0, 2.35, 0.04, -2.35, -0.04, 2.37, -0.0, -2.37, 0.0, 2.36, -0.0, -2.36, 0.0, 2.36, 0.0, -2.36, -0.0, 2.36, 0.0, -2.36, -0.0, 2.37, 0.0, -2.37, -0.0, 2.35, -0.0, -2.36, -0.0, 2.33, -0.0, -2.34, -0.0, 2.32, -0.0, -2.32, -0.01, 2.47, -0.0, -2.49, -0.01, 2.42, -0.0, -2.42, 0.0, 2.35, 0.04, -2.35, -0.04, 2.37, -0.0, -2.37, 0.0, 2.36, -0.0, -2.36, 0.0, 2.36, 0.0, -2.36, -0.0, 2.36, 0.0, -2.36, -0.0, 2.37, 0.0, -2.37, 0.0, 2.35, -0.0, -2.36, -0.0, 2.33, -0.01, -2.34, -0.0, 2.33, 0.0, -2.31, -0.01, 2.4, -0.0, -2.42, 0.01, 2.42, -0.0, -2.42, 0.0, 2.35, 0.04, -2.35, -0.04, 2.37, -0.0, -2.37, 0.0, 2.36, -0.0, -2.36, 0.0, 2.36, 0.0, -2.36, -0.0, 2.36, 0.0, -2.36, -0.0, 2.37, 0.0, -2.37, -0.0, 2.35, -0.0, -2.36, -0.0, 2.33, -0.0, -2.34, -0.0, 2.32, 0.0, -2.32, -0.01, 2.4, -0.0, -2.41, -0.0, 2.42, -0.0, -2.42, 0.0, 2.35, 0.04, -2.35, -0.04, 2.37, -0.0, -2.37, 0.0, 2.36, -0.0, -2.36, 0.0, 2.36, 0.0, -2.36, -0.0, 2.36, 0.0, -2.36, -0.0, 2.37, 0.0, -2.37, -0.0, 2.34, -0.0, -2.36, -0.0, 2.33, -0.0, -2.34, -0.01, 2.31, 0.0, -2.31, -0.01, 2.47, -0.01, -2.49, -0.01, 0.05, -0.03, -0.03, -0.0, 0.03, 0.0, -0.08, 0.01, -0.02, 0.0, -0.28, -0.03, 0.1, -0.0, 0.03, 0.0, -0.21, 0.0, -0.02, 0.0, 0.05, 0.03, -0.03, 0.01, 0.03, 0.01, -0.08, 0.0, -0.02, 0.0], "structure": {"cell_A": [[0.0, 5.765, 0.0], [-11.941, 0.0, 0.0], [0.0, 0.0, 48.0]], "symbols": "Cr N Cr N Cr N Cr N Cr N Cr N Cr N Cr N Cr N Cr N Cr N Cr N Cr N Cr N Cr N Cr N Cr N Cr N Cr N Cr N Cr N Cr N Cr N Cr N Cr N Cr N Cr N Cr N Cr N Cr N Cr N Cr N Cr N Cr N Cr N Cr N Cr N Cr N Cr N Cr N Cr N Cr N Cr N Cr N Cr N Cr N Cr N Cr N Cr N Cr N Cr N Cr N Cr N Cr N Cr N Cr N Cr N Cr N Cr N Cr N Cr N Cr N Cr N Cr N Cr N Cr N Cr N Cr N Cr N Cr N Cr N Cr N Cr N Cr N Cr N Cr N Cr N Cr N Cr N Cr N Cr N Cr N Cr N Cr N Cr N Cr N Cr N Cr N Pr Mg Pr Mg Pr Mg Pr Mg Pr Mg Pr Mg Pr Mg Pr Mg Pr Mg Pr Mg Pr Mg Pr Mg Pr Mg Pr Mg Pr Mg", "substrate_atoms": 176, "positions_from_the_learned_potential_A": [[-5.97, 1.84, 6.85], [-7.46, 3.28, 6.85], [-5.97, 4.72, 6.85], [-7.46, 0.4, 6.85], [-7.46, 3.38, 8.92], [-5.97, 4.83, 8.92], [-7.46, 0.5, 8.92], [-5.97, 1.94, 8.92], [-5.97, 4.93, 11.0], [-7.46, 0.61, 11.0], [-5.97, 2.05, 11.0], [-7.46, 3.49, 11.0], [-7.46, 0.71, 13.07], [-5.97, 2.15, 13.07], [-7.46, 3.59, 13.07], [-5.97, 5.03, 13.07], [-5.97, 2.26, 15.14], [-7.46, 3.7, 15.14], [-5.97, 5.14, 15.14], [-7.46, 0.82, 15.14], [-7.46, 3.8, 17.21], [-5.97, 5.24, 17.21], [-7.46, 0.92, 17.21], [-5.97, 2.36, 17.21], [-5.97, 5.35, 19.29], [-7.46, 1.02, 19.29], [-5.97, 2.47, 19.29], [-7.46, 3.91, 19.29], [-7.46, 1.13, 21.36], [-5.97, 2.57, 21.36], [-7.46, 4.01, 21.36], [-5.97, 5.45, 21.36], [-5.97, 2.67, 23.43], [-7.46, 4.12, 23.43], [-5.97, 5.56, 23.43], [-7.46, 1.23, 23.43], [-7.46, 4.22, 25.5], [-5.97, 5.66, 25.5], [-7.46, 1.34, 25.5], [-5.97, 2.78, 25.5], [-8.96, -0.0, 27.58], [-7.46, 1.44, 27.58], [-8.96, 2.88, 27.58], [-7.46, 4.32, 27.58], [-2.99, 1.84, 6.85], [-4.48, 3.28, 6.85], [-2.99, 4.72, 6.85], [-4.48, 0.4, 6.85], [-4.48, 3.38, 8.92], [-2.99, 4.83, 8.92], [-4.48, 0.5, 8.92], [-2.99, 1.94, 8.92], [-2.99, 4.93, 11.0], [-4.48, 0.61, 11.0], [-2.99, 2.05, 11.0], [-4.48, 3.49, 11.0], [-4.48, 0.71, 13.07], [-2.99, 2.15, 13.07], [-4.48, 3.59, 13.07], [-2.99, 5.03, 13.07], [-2.99, 2.26, 15.14], [-4.48, 3.7, 15.14], [-2.99, 5.14, 15.14], [-4.48, 0.82, 15.14], [-4.48, 3.8, 17.21], [-2.99, 5.24, 17.21], [-4.48, 0.92, 17.21], [-2.99, 2.36, 17.21], [-2.99, 5.35, 19.29], [-4.48, 1.02, 19.29], [-2.99, 2.47, 19.29], [-4.48, 3.91, 19.29], [-4.48, 1.13, 21.36], [-2.99, 2.57, 21.36], [-4.48, 4.01, 21.36], [-2.99, 5.45, 21.36], [-2.99, 2.67, 23.43], [-4.48, 4.12, 23.43], [-2.99, 5.56, 23.43], [-4.48, 1.23, 23.43], [-4.48, 4.22, 25.5], [-2.99, 5.66, 25.5], [-4.48, 1.34, 25.5], [-2.99, 2.78, 25.5], [-5.97, -0.0, 27.58], [-4.48, 1.44, 27.58], [-5.97, 2.88, 27.58], [-4.48, 4.32, 27.58], [-0.0, 1.84, 6.85], [-1.49, 3.28, 6.85], [-0.0, 4.72, 6.85], [-1.49, 0.4, 6.85], [-1.49, 3.38, 8.92], [-0.0, 4.83, 8.92], [-1.49, 0.5, 8.92], [-0.0, 1.94, 8.92], [-0.0, 4.93, 11.0], [-1.49, 0.61, 11.0], [-0.0, 2.05, 11.0], [-1.49, 3.49, 11.0], [-1.49, 0.71, 13.07], [-0.0, 2.15, 13.07], [-1.49, 3.59, 13.07], [-0.0, 5.03, 13.07], [-0.0, 2.26, 15.14], [-1.49, 3.7, 15.14], [-0.0, 5.14, 15.14], [-1.49, 0.82, 15.14], [-1.49, 3.8, 17.21], [-0.0, 5.24, 17.21], [-1.49, 0.92, 17.21], [-0.0, 2.36, 17.21], [-0.0, 5.35, 19.29], [-1.49, 1.02, 19.29], [-0.0, 2.47, 19.29], [-1.49, 3.91, 19.29], [-1.49, 1.13, 21.36], [-0.0, 2.57, 21.36], [-1.49, 4.01, 21.36], [-0.0, 5.45, 21.36], [-0.0, 2.67, 23.43], [-1.49, 4.12, 23.43], [-0.0, 5.56, 23.43], [-1.49, 1.23, 23.43], [-1.49, 4.22, 25.5], [0.0, 5.66, 25.5], [-1.49, 1.34, 25.5], [-0.0, 2.78, 25.5], [-2.99, -0.0, 27.58], [-1.49, 1.44, 27.58], [-2.99, 2.88, 27.58], [-1.49, 4.32, 27.58], [-8.96, 1.84, 6.85], [-10.45, 3.28, 6.85], [-8.96, 4.72, 6.85], [-10.45, 0.4, 6.85], [-10.45, 3.38, 8.92], [-8.96, 4.83, 8.92], [-10.45, 0.5, 8.92], [-8.96, 1.94, 8.92], [-8.96, 4.93, 11.0], [-10.45, 0.61, 11.0], [-8.96, 2.05, 11.0], [-10.45, 3.49, 11.0], [-10.45, 0.71, 13.07], [-8.96, 2.15, 13.07], [-10.45, 3.59, 13.07], [-8.96, 5.03, 13.07], [-8.96, 2.26, 15.14], [-10.45, 3.7, 15.14], [-8.96, 5.14, 15.14], [-10.45, 0.82, 15.14], [-10.45, 3.8, 17.21], [-8.96, 5.24, 17.21], [-10.45, 0.92, 17.21], [-8.96, 2.36, 17.21], [-8.96, 5.35, 19.29], [-10.45, 1.02, 19.29], [-8.96, 2.47, 19.29], [-10.45, 3.91, 19.29], [-10.45, 1.13, 21.36], [-8.96, 2.57, 21.36], [-10.45, 4.01, 21.36], [-8.96, 5.45, 21.36], [-8.96, 2.67, 23.43], [-10.45, 4.12, 23.43], [-8.96, 5.56, 23.43], [-10.45, 1.23, 23.43], [-10.45, 4.22, 25.5], [-8.96, 5.66, 25.5], [-10.45, 1.34, 25.5], [-8.96, 2.78, 25.5], [0.0, 0.0, 27.58], [-10.45, 1.44, 27.58], [-11.94, 2.88, 27.58], [-10.45, 4.32, 27.58], [-6.52, 4.4, 41.11], [-8.51, 1.52, 41.15], [-6.52, 1.53, 38.43], [-8.5, 4.42, 38.44], [-6.52, 4.41, 35.66], [-8.51, 1.53, 35.66], [-6.51, 1.49, 32.88], [-8.54, 4.37, 32.99], [-6.66, 4.32, 30.23], [-7.97, 1.44, 29.83], [-10.5, 4.4, 41.11], [-0.54, 1.52, 41.15], [-10.5, 1.53, 38.43], [-0.54, 4.42, 38.44], [-10.5, 4.41, 35.66], [-0.54, 1.53, 35.66], [-10.5, 1.5, 32.68], [-0.5, 4.37, 32.99], [-10.47, 4.33, 30.12], [-1.06, 1.44, 29.83], [-2.54, 4.4, 41.11], [-4.53, 1.52, 41.15], [-2.53, 1.53, 38.43], [-4.52, 4.42, 38.44], [-2.53, 4.41, 35.66], [-4.52, 1.53, 35.66], [-2.54, 1.49, 32.88], [-4.53, 4.37, 32.92], [-2.43, 4.32, 30.27], [-4.5, 1.44, 29.89]], "relaxed_positions_A": [[-5.97, 1.84, 6.85], [-7.46, 3.28, 6.85], [-5.97, 4.72, 6.85], [-7.46, 0.4, 6.85], [-7.46, 3.38, 8.92], [-5.97, 4.83, 8.92], [-7.46, 0.5, 8.92], [-5.97, 1.94, 8.92], [-5.97, 4.93, 11.0], [-7.46, 0.61, 11.0], [-5.97, 2.05, 11.0], [-7.46, 3.49, 11.0], [-7.46, 0.71, 13.07], [-5.97, 2.15, 13.07], [-7.46, 3.59, 13.07], [-5.97, 5.03, 13.07], [-5.97, 2.26, 15.14], [-7.46, 3.7, 15.14], [-5.97, 5.14, 15.14], [-7.46, 0.82, 15.14], [-7.46, 3.8, 17.21], [-5.97, 5.24, 17.21], [-7.46, 0.92, 17.21], [-5.97, 2.36, 17.21], [-5.97, 5.35, 19.29], [-7.46, 1.02, 19.29], [-5.97, 2.47, 19.29], [-7.46, 3.91, 19.29], [-7.46, 1.13, 21.36], [-5.97, 2.57, 21.36], [-7.46, 4.01, 21.36], [-5.97, 5.45, 21.36], [-5.97, 2.68, 23.42], [-7.46, 4.11, 23.43], [-5.97, 5.56, 23.42], [-7.46, 1.23, 23.42], [-7.46, 4.2, 25.52], [-5.97, 5.66, 25.49], [-7.48, 1.32, 25.5], [-5.97, 2.78, 25.48], [-8.95, 0.0, 27.53], [-7.49, 1.46, 27.57], [-8.95, 2.91, 27.54], [-7.41, 4.34, 27.61], [-2.99, 1.84, 6.85], [-4.48, 3.28, 6.85], [-2.99, 4.72, 6.85], [-4.48, 0.4, 6.85], [-4.48, 3.38, 8.92], [-2.99, 4.83, 8.92], [-4.48, 0.5, 8.92], [-2.99, 1.94, 8.92], [-2.99, 4.93, 11.0], [-4.48, 0.61, 11.0], [-2.99, 2.05, 11.0], [-4.48, 3.49, 11.0], [-4.48, 0.71, 13.07], [-2.99, 2.15, 13.07], [-4.48, 3.59, 13.07], [-2.99, 5.03, 13.07], [-2.99, 2.26, 15.14], [-4.48, 3.7, 15.14], [-2.99, 5.14, 15.14], [-4.48, 0.82, 15.14], [-4.48, 3.8, 17.21], [-2.99, 5.24, 17.21], [-4.48, 0.92, 17.21], [-2.99, 2.36, 17.21], [-2.99, 5.35, 19.29], [-4.48, 1.02, 19.29], [-2.99, 2.47, 19.29], [-4.48, 3.91, 19.29], [-4.48, 1.13, 21.36], [-2.99, 2.57, 21.36], [-4.48, 4.01, 21.36], [-2.99, 5.45, 21.36], [-2.98, 2.68, 23.42], [-4.48, 4.11, 23.44], [-2.98, 5.56, 23.42], [-4.48, 1.23, 23.42], [-4.48, 4.2, 25.52], [-2.99, 5.66, 25.49], [-4.48, 1.32, 25.49], [-2.99, 2.78, 25.48], [-5.97, 0.08, 27.51], [-4.48, 1.46, 27.56], [-5.97, 2.85, 27.52], [-4.48, 4.34, 27.72], [0.0, 1.84, 6.85], [-1.49, 3.28, 6.85], [0.0, 4.72, 6.85], [-1.49, 0.4, 6.85], [-1.49, 3.38, 8.92], [0.0, 4.83, 8.92], [-1.49, 0.5, 8.92], [0.0, 1.94, 8.92], [0.0, 4.93, 11.0], [-1.49, 0.61, 11.0], [0.0, 2.05, 11.0], [-1.49, 3.49, 11.0], [-1.49, 0.71, 13.07], [0.0, 2.15, 13.07], [-1.49, 3.59, 13.07], [0.0, 5.03, 13.07], [0.0, 2.26, 15.14], [-1.49, 3.7, 15.14], [0.0, 5.14, 15.14], [-1.49, 0.82, 15.14], [-1.49, 3.8, 17.21], [0.0, 5.24, 17.21], [-1.49, 0.92, 17.21], [0.0, 2.36, 17.21], [0.0, 5.35, 19.29], [-1.49, 1.02, 19.29], [0.0, 2.47, 19.29], [-1.49, 3.91, 19.29], [-1.49, 1.13, 21.36], [0.0, 2.57, 21.36], [-1.49, 4.01, 21.36], [0.0, 5.45, 21.36], [0.0, 2.67, 23.43], [-1.49, 4.11, 23.43], [-0.0, 5.56, 23.42], [-1.49, 1.23, 23.42], [-1.5, 4.2, 25.52], [-0.0, 5.66, 25.49], [-1.48, 1.32, 25.5], [-0.0, 2.78, 25.48], [-2.99, 0.08, 27.51], [-1.47, 1.46, 27.57], [-2.99, 2.85, 27.51], [-1.54, 4.34, 27.61], [-8.96, 1.84, 6.85], [-10.45, 3.28, 6.85], [-8.96, 4.72, 6.85], [-10.45, 0.4, 6.85], [-10.45, 3.38, 8.92], [-8.96, 4.83, 8.92], [-10.45, 0.5, 8.92], [-8.96, 1.94, 8.92], [-8.96, 4.93, 11.0], [-10.45, 0.61, 11.0], [-8.96, 2.05, 11.0], [-10.45, 3.49, 11.0], [-10.45, 0.71, 13.07], [-8.96, 2.15, 13.07], [-10.45, 3.59, 13.07], [-8.96, 5.03, 13.07], [-8.96, 2.26, 15.14], [-10.45, 3.7, 15.14], [-8.96, 5.14, 15.14], [-10.45, 0.82, 15.14], [-10.45, 3.8, 17.21], [-8.96, 5.24, 17.21], [-10.45, 0.92, 17.21], [-8.96, 2.36, 17.21], [-8.96, 5.35, 19.29], [-10.45, 1.02, 19.29], [-8.96, 2.47, 19.29], [-10.45, 3.91, 19.29], [-10.45, 1.13, 21.36], [-8.96, 2.57, 21.36], [-10.45, 4.01, 21.36], [-8.96, 5.45, 21.36], [-8.96, 2.67, 23.43], [-10.45, 4.11, 23.43], [-8.96, 5.56, 23.42], [-10.45, 1.23, 23.41], [-10.45, 4.2, 25.5], [-8.96, 5.66, 25.49], [-10.45, 1.31, 25.52], [-8.96, 2.78, 25.48], [-0.01, 0.01, 27.53], [-10.45, 1.46, 27.55], [-11.95, 2.9, 27.54], [-10.45, 4.34, 27.6], [-6.5, 4.4, 40.92], [-8.49, 1.51, 40.96], [-6.5, 1.52, 38.24], [-8.49, 4.41, 38.26], [-6.5, 4.4, 35.47], [-8.49, 1.52, 35.47], [-6.47, 1.48, 32.71], [-8.48, 4.35, 32.82], [-6.51, 4.33, 30.01], [-8.05, 1.45, 29.73], [-10.48, 4.4, 40.92], [-0.53, 1.51, 40.96], [-10.48, 1.52, 38.24], [-0.53, 4.41, 38.26], [-10.48, 4.4, 35.47], [-0.53, 1.52, 35.47], [-10.48, 1.47, 32.68], [-0.55, 4.35, 32.82], [-10.47, 4.31, 30.02], [-0.96, 1.45, 29.73], [-2.52, 4.4, 40.92], [-4.51, 1.51, 40.96], [-2.52, 1.52, 38.24], [-4.51, 4.41, 38.26], [-2.52, 4.4, 35.47], [-4.51, 1.52, 35.47], [-2.55, 1.48, 32.71], [-4.51, 4.36, 32.79], [-2.5, 4.33, 30.01], [-4.5, 1.45, 29.75]], "largest_force_eV_per_A": 0.05}, "run_times": ["structure search with the learned potential PET-MAD and D3 (206 atoms): 215 s on 16 vCPUs (AMD EPYC).", "r²SCAN+rVV10 potentials and edges of a bulk crystal in our DFT code (4 atoms): 5 s on 16 vCPUs (AMD EPYC).", "HSE06 band edges of a bulk crystal in our DFT code (4 atoms): 26 s on 16 vCPUs (Intel Xeon).", "r²SCAN+rVV10 relaxation of a slab in our DFT code (206 atoms): 8,310 s on 60 vCPUs (Intel Xeon).", "r²SCAN+rVV10 relaxation of a slab in our DFT code (206 atoms): 1,647 s on 60 vCPUs (Intel Xeon).", "r²SCAN+rVV10 single point of a slab in our DFT code, 2 runs (176 to 206 atoms): 166 to 1,126 s each on 60 vCPUs (AMD EPYC, Intel Xeon).", "r²SCAN+rVV10 relaxation of a slab in our DFT code, 2 runs (30 to 176 atoms): 53 to 876 s each on 16 vCPUs (AMD EPYC, Intel Xeon).", "r²SCAN+rVV10 single point of a slab in our DFT code (30 atoms): 20 s on 16 vCPUs (Intel Xeon)."]}